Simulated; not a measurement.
{"reaction": "CuCp + H2O → CuHCp(OH)", "what": "Oxidative addition in the gas: the metal inserts into the O–H bond of H2O.", "abbreviations": {"Cp": "cyclopentadienyl, C5H5"}, "about": "One reaction of two uncharged molecules in the gas. The first is a precursor for atomic layer or chemical vapour deposition, a fragment of one or the product of its earlier exchanges, and the other a co-reactant, etchant, by-product or radical that it may meet. Such reactions run where doses overlap, and are only analogues of those on a surface. The reaction was listed by rule, so the same pair may react faster in another way, and its molecules may never have been made. Each is taken as a monomer, though some, such as BH3 and many of Al's, dimerise. Formulas show which atoms are joined, and no multiple bonds.", "method": {"program": "PySCF 2.15.1, in Gaussian basis sets with density fitting. Elements beyond Kr have scalar-relativistic core potentials, and lighter ones no relativity.", "search": "The learned potential OrbMol-v2 searched each molecule's shapes, conformers and spins. It sought the path from random guesses with the bonds half made, and by drawing the free molecules together, and followed each saddle down on both sides. Isomers of one complex are taken to interconvert freely.", "structures": "The lowest few forms of each molecule and the lowest path's saddles were relaxed in ωB97X-D3(BJ), in def2-TZVP with def2-SVP on C and H. So were that path's intermediates, and the reactants' complex and the deepest one where the potential binds them by over 34 kJ/mol, in one whole spin. That functional also gave the harmonic vibrations (by finite differences), the dipoles, the Mayer bond orders and the Hirshfeld charges, whose free atoms are spherical, spin-restricted Hartree–Fock ones.", "energies": "Single points on those structures in def2-TZVPD, with no counterpoise correction. ωB97M-V is the main method, and each molecule has the spin that is lowest in it. Open shells are unrestricted, and so is a singlet saddle, pair's complex or molecule with a partly filled d shell, where ωB97X-D3(BJ) finds that lower. Those states were tested for stability only in that functional, from which the others start. The d⁰ molecules of Cr, Ru and Os were tested too, unless a doubt says otherwise, but are taken as open shells only where all four functionals prefer that by 8 kJ/mol or more, since exact exchange favours it. Other singlet molecules are restricted and untested. r²SCAN has no exact exchange, and usually puts barriers too low. Spin–orbit coupling is left out, but for the levels of free O, OH and halogen atoms, which are from separate first-order PBE0 runs in our DFT code.", "CCSD(T)": "On restricted Hartree–Fock orbitals with a frozen core, in def2-TZVPP, plus MP2's change on going to def2-QZVPP. It isn't extrapolated to a complete basis. Transition metals' outer s and p shells, and the d shells of Ga to Br and In to I, are correlated in these valence bases with no counterpoise correction, which overbinds their saddles and complexes (by up to 26 kJ/mol, or 39%, in a few tests in MP2).", "thermal_terms": "Ideal gases at 1 bar, of rigid rotors with unscaled harmonic vibrations, each in one conformer. The entropy of modes under about 100 cm⁻¹ is damped by Grimme's formula. All the methods share these terms.", "rates": "Transition-state theory from the free reactants over each saddle, with Eckart's tunnelling. That is in series with their meeting, as hard spheres 5 Å across, and with the products' parting, by detailed balance with such a meeting (or for a single product, with its falling apart at kT/h). They're forward rates, in the limit of high pressure, with any complex in a steady state. An error of 10 kJ/mol changes one eightfold at 300 °C. The shared entropies' error can be tenfold too, and isn't in the spread."}, "known_errors": ["Against measurements on small molecules, ωB97M-V missed three of our five marks. Its reaction enthalpies are off by 7 kJ/mol on average (8%) in 27 cases with no transition metal, which passed, and by 20 (24%) in 14 with one, which missed. Its 16 rates of abstraction are off threefold on average, which passed. Its 12 other rates are off twentyfold, and their changes between like cases by 106%, which missed. The worst are its only two of transition metals: Ti(NMe2)4 with NH3 is ten million times too slow, for no known reason, and Fe(CO)4 with H2, which changes spin, 20,000 times too fast. Its 20 activation energies are off by 7 kJ/mol (42%), which missed. In that order CCSD(T), which lacks that Ti case, is off by 6%, 16%, elevenfold, eightfold and 21%. Four more cases have no calculated rate. Nearly all the rates are of silanes and germanes, and none is of Mo, W, Ru, Rh or Ir, nor of an exchange between centres, a silylation, an addition to an oxo or a transfer of O.", "In 47 random cases with a rate, most of them small, a separate search from other random starts gave one over ten times higher in 1 (2%), by 300,000 times, and over ten times lower in 2.", "DFT refines only the potential's lowest saddle for a stage, unless that fails. "], "molecules": {"CuCp": {"spin": "singlet", "charges_e": ["Cu +0.42"], "dipole_D": 2.8, "symmetry_number": 5}, "H2O": {"spin": "singlet", "reacting_bonds": ["O–H 0.96 Å, order 1.00"], "dipole_D": 2.05, "symmetry_number": 2}, "CuHCp(OH)": {"spin": "singlet", "reacting_bonds": ["Cu–O 1.79 Å, order 1.02", "Cu–H 1.44 Å, order 0.79"], "charges_e": ["Cu +0.52"], "dipole_D": 2.77, "symmetry_number": 1}}, "the_parted_bond_in_the_product": "O–H 2.39 Å, order 0.04", "reaction_enthalpy_at_298_K_kJ_mol": {"ωB97M-V": 81.0, "PW6B95-D3(BJ)": 70.2, "PBE0-D3(BJ)": 58.8, "r²SCAN-D4": -15.7, "CCSD(T)": 43.8, "range": "96.7 kJ/mol, 179% of their mean size", "signs": "differ"}, "of_which_zero_point_kJ_mol": -0.1, "reaction_entropy_at_298_K_J_mol_K": -128.1, "ωB97M-V_reaction_free_energy_at_1_bar_kJ_mol": {"100 °C": 129.1, "200 °C": 142.1, "300 °C": 154.9, "400 °C": 167.6}, "paths": [{"whole_spin": "singlet", "tries": 240, "path": "The lowest found. A lower one may exist.", "stages": [{"saddle_between": "the reactants' complex and the product, by descents in DFT", "imaginary_mode_cm-1": "725i", "enthalpy_over_the_free_reactants_at_298_K_kJ_mol": {"ωB97M-V": 96.6, "PW6B95-D3(BJ)": 86.3, "PBE0-D3(BJ)": 74.7, "r²SCAN-D4": 6.2, "CCSD(T)": 55.3, "range": "90.4 kJ/mol, 142% of their mean size", "signs": "agree"}, "of_which_zero_point_kJ_mol": -3.9, "entropy_at_298_K_J_mol_K": -124.2, "parting": ["O–H 1.73 Å, order 0.14"], "forming": ["Cu–O 1.82 Å, order 0.94", "Cu–H 1.43 Å, order 0.68"], "charge_on_the_first_reactants_atoms_e": 0.26, "structure_Å": "Cu 0.00 0.00 0.00; C 0.74 2.15 -0.42; H 0.91 2.93 0.33; C 1.67 1.18 -0.82; H 2.69 1.06 -0.46; C 1.01 0.32 -1.78; H 1.48 -0.50 -2.32; C -0.30 0.86 -2.02; H -1.04 0.46 -2.72; C -0.48 1.96 -1.16; H -1.38 2.56 -1.06; O -0.75 -0.56 1.55; H 0.10 -1.39 0.29; H -1.54 -1.10 1.39"}], "lowest_complexes_found": [{"what": "the reactants' complex", "enthalpy_over_the_free_reactants_at_298_K_kJ_mol": {"ωB97M-V": -77.2, "PW6B95-D3(BJ)": -75.0, "PBE0-D3(BJ)": -78.2, "r²SCAN-D4": -94.5, "range": "19.5 kJ/mol, 24% of their mean size", "signs": "agree"}, "entropy_at_298_K_J_mol_K": -100.7, "parting": ["O–H 0.97 Å, order 0.96"], "forming": ["Cu–O 2.03 Å, order 0.36", "Cu–H 2.54 Å, order 0.00"], "charge_on_the_first_reactants_atoms_e": -0.17}]}], "rates": {"°C": [100, 200, 300, 400], "log10_rate_constant_cm3_per_molecule_and_s": {"ωB97M-V": [-26.3, -23.3, -21.4, -19.9], "PW6B95-D3(BJ)": [-24.9, -22.2, -20.4, -19.1], "PBE0-D3(BJ)": [-23.2, -20.9, -19.4, -18.3], "r²SCAN-D4": [-13.6, -13.3, -13.1, -12.9], "CCSD(T)": [-20.5, -18.8, -17.6, -16.8], "range": [12.7, 10.0, 8.3, 7.0]}, "ωB97M-V_log10_chance_per_collision": [-17.0, -14.1, -12.2, -10.8], "ωB97M-V_limited_at_300_°C_by": "a saddle", "ωB97M-V_tunnelling_factor_at_the_highest_saddle": [1.4, 1.2, 1.2, 1.1]}, "doubts": ["A single product has to lose its energy in collisions, so at a reactor's low pressure the rate can be far lower, or the product may fall apart in another way."], "run_times": ["search over shapes, conformers and spins, with the learned potential OrbMol-v2, 3 runs (3 to 14 atoms): 13 to 114 s each on 4 vCPUs (AMD EPYC, Intel Xeon).", "ωB97X-D3(BJ) relaxations and vibrations, and single points in four functionals, in PySCF, 2 runs (11 to 14 atoms): 240 to 1,080 s each on 8 vCPUs (AMD EPYC).", "ωB97X-D3(BJ) relaxations and vibrations, and single points in four functionals, in PySCF (3 atoms): 18 s on 4 vCPUs (AMD EPYC).", "search for a reaction's path, with the learned potential OrbMol-v2, 2 runs (14 atoms): 336 to 612 s each on 16 vCPUs (AMD EPYC).", "ωB97X-D3(BJ) saddle search and vibrations, and single points in four functionals, in PySCF (14 atoms): 1,132 s on 8 vCPUs (Intel Xeon).", "ωB97X-D3(BJ) relaxation of a complex, its vibrations, and single points in four functionals, in PySCF (14 atoms): 556 s on 8 vCPUs (AMD EPYC).", "CCSD(T) in a triple-zeta basis, and MP2 in that and a quadruple-zeta one, in PySCF, 3 runs (11 to 14 atoms): 1,173 to 2,976 s each on 16 vCPUs (AMD EPYC, Intel Xeon).", "CCSD(T) in a triple-zeta basis, and MP2 in that and a quadruple-zeta one, in PySCF (3 atoms): 5 s on 4 vCPUs (AMD EPYC)."]}